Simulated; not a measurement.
{"material": "I4₁/amd ZrSiO₄(110) on I4/mmm Ca₄As₂O(001)", "family": "junctions of semiconductors and insulators", "design": {"substrate": "Ca4As2O", "film": "ZrSiO4", "fit": 1}, "method": "One abrupt interface between two stoichiometric slabs in vacuum, at 0 K, with the film strained to the substrate. Indices are on the axes of each space group's standard setting. Each crystal was relaxed beforehand in r²SCAN+rVV10 in VASP. The learned potential PET-MAD ranked its faces and endings, and with D3 chose the arrangement, and but for magnetic metals and some other magnets set the film's thinning and inner displacements and each slab's far face, which DFT holds as they are. r²SCAN+rVV10 in our DFT code (PAW, 480 eV, dipole correction) relaxed up to 6 Å on each side of the interface, and the same atoms of each slab alone, for up to three pairs of endings. The values are those of the pair with the highest work of separation less the cost of its two cuts, which is the potential's less what the bare slabs gain in DFT. Band edges are those of the unstrained bulk crystals in HSE06, plus any spin–orbit shift from r²SCAN in VASP, lined up by the atoms' potentials in each slab's middle, and followed to the interface along any field there.", "check_against_measurements": {"summary": "The valence offsets were compared with published measurements on 103 pairs, whatever face was measured, and the conduction offsets on 40, many of them derived from measured gaps. They were 0.91 and 0.93 eV off (root mean square). Half of the valence offsets were within 0.38 eV, but 19 missed by over 1 eV, and the worst by 3.9 eV. Sorted afterwards, those with a face that is said to be made neutral by a partly filled plane, or with a warning of a field, did no better than predicting no change, and those with a gap of over 6 eV were about 1.2 eV off. The work and the dipole are unchecked. About a fifth of the library was added after this comparison: most of its magnets, ordered alloys and semimetals, every crystal of over 24 atoms, and those with Pr, Nd or a noble gas.", "properties": {"valence offset": {"bar": "missed, with a mean error in a change of 0.92 eV, against a bar of 0.35 and 1.76 for predicting no change", "least_change_taken_as_resolved": "0.95 eV"}, "conduction offset": {"bar": "missed, with a mean error in a change of 0.70 eV, against a bar of 0.35 and 1.42 for predicting no change", "least_change_taken_as_resolved": "0.95 eV"}}}, "known_limit": "Our DFT code often warns that a k-mesh, which is shifted off Γ, lacks the crystal's symmetry. For 107 bulk crystals with that warning, the HSE06 gaps were within 0.1 eV of VASP's. Its effect on the slabs is untested.", "warnings": ["Nothing tests how far the two crystals would react in time, or whether this interface could be grown. Other faces, endings or oxygen contents can give very different values."], "substrate": {"formula": "Ca4As2O", "space_group": "I4/mmm", "lattice_lengths_A": [4.53, 4.53, 15.358], "face": "(001)", "cells_in_the_ending": 1, "outer_planes_before_relaxing": "Ca, As at 0.5 Å, Ca₂O at 2.6 Å", "on_the_relaxed_bare_face": "each element's outermost atom lies at a depth of 0.0 Å for Ca, 0.4 Å for As and 2.5 Å for O", "hse06_gap_eV": 1.86, "r2scan_rvv10_gap_without_spin_orbit_coupling_eV": 1.55, "spin_orbit_coupling_included": true, "bare_ionisation_energy_eV": 3.9, "bare_electron_affinity_eV": 2.04}, "film": {"formula": "ZrSiO4", "space_group": "I4_1/amd", "lattice_lengths_A": [6.605, 6.605, 5.99], "face": "(110)", "cells_in_the_ending": 1, "outer_planes_before_relaxing": "O₂, ZrSi at 0.9 Å, O₂ at 1.7 Å, O₂ at 2.3 Å", "on_the_relaxed_bare_face": "each element's outermost atom lies at a depth of 0.0 Å for O, 0.8 Å for Si and 1.0 Å for Zr", "note": "The lattice lengths are the unstrained crystal's, and the bare levels the strained film's.", "hse06_gap_eV": 6.49, "r2scan_rvv10_gap_without_spin_orbit_coupling_eV": 5.27, "spin_orbit_coupling_included": true, "bare_ionisation_energy_eV": 9.21, "bare_electron_affinity_eV": 2.72}, "fit": "3 cells of ZrSiO₄(110) on 4 of Ca₄As₂O(001), with [1-10] along [010], in 82.1 Å² and 228 atoms; the film is strained by +0.9% and −3.0% in the plane and +1.7% along its normal", "values": {"valence_offset_eV": -4.82, "conduction_offset_eV": -0.19, "work_of_separation_J_per_m2": 0.61, "shortest_distance_across_A": 2.29, "interface_dipole_eV": 0.49, "alignment": "staggered (type II), with the lower conduction edge in ZrSiO₄ and the higher valence edge in Ca₄As₂O"}, "standard_errors": {}, "definitions": {"valence_offset_eV": "The film's valence edge less the substrate's.", "conduction_offset_eV": "The film's conduction edge less the substrate's.", "work_of_separation_J_per_m2": "The energy to part the interface into two relaxed slabs, with the film still strained.", "shortest_distance_across_A": "The shortest distance between an atom of the substrate and one of the film.", "interface_dipole_eV": "How far joining raises the film's levels against the substrate's, from where a common vacuum level puts them."}, "search": ["the learned potential PET-MAD, with D3's dispersion, relaxed 32 placings, and has a work of separation of 0.82 J/m² for this one", "Ca₄As₂O ends, before relaxing and in one cell of its face, in Ca, As at 0.5 Å, Ca₂O at 2.6 Å", "ZrSiO₄ ends, before relaxing and in one cell of its face, in O₂, ZrSi at 0.9 Å, O₂ at 1.7 Å, O₂ at 2.3 Å"], "other_endings": [], "bonding": "shortest distance across 2.29 Å (O–Ca, the film's atom first); contacts within 1.17 times their covalent radii and 0.7 Å of both atoms' shortest: O–Ca 7.3 per nm² at 2.29–2.47 Å, Zr–As 2.4 per nm² at 3.12 Å", "structure": {"cell_A": [[-9.061, 0.0, 0.0], [-4.53, -9.061, 0.0], [0.0, 0.0, 56.0]], "symbols": "Ca As Ca Ca O As Ca Ca As Ca Ca O As Ca Ca As Ca Ca O As Ca Ca As Ca Ca O As Ca Ca As Ca Ca O As Ca Ca As Ca Ca O As Ca Ca As Ca Ca O As Ca Ca As Ca Ca O As Ca Ca As Ca Ca O As Ca Ca As Ca Ca O As Ca Ca As Ca Ca O As Ca Ca As Ca Ca O As Ca O O Zr Si O O O O Zr Si O O O O Zr Si O O O O Zr Si O O O O Zr Si O O O O Zr Si O O O O Zr Si O O O O Zr Si O O O O Zr Si O O O O Zr Si O O O O Zr Si O O O O Zr Si O O O O Zr Si O O O O Zr Si O O O O Zr Si O O O O Zr Si O O O O Zr Si O O O O Zr Si O O O O Zr Si O O O O Zr Si O O O O Zr Si O O O O Zr Si O O O O Zr Si O O O O Zr Si O O", "substrate_atoms": 84, "positions_from_the_learned_potential_A": [[-9.06, -4.53, 7.48], [-6.8, -2.27, 7.88], [-6.8, -4.53, 9.99], [-9.06, -2.27, 10.0], [-9.06, -4.53, 9.95], [-6.8, -2.27, 12.1], [-9.06, -4.53, 12.62], [-6.8, -2.27, 15.04], [-9.06, -4.53, 15.57], [-9.06, -2.27, 17.67], [-6.8, -4.53, 17.67], [-6.8, -2.27, 17.67], [-4.53, -0.0, 19.77], [-6.8, -2.27, 20.3], [-9.06, -4.53, 22.72], [-6.8, -2.27, 23.25], [-6.8, -4.53, 25.48], [-9.07, -2.28, 25.43], [-9.02, -4.53, 25.14], [-6.85, -2.08, 27.68], [-4.53, -0.0, 27.67], [-4.53, -4.53, 7.48], [-2.27, -2.27, 7.88], [-2.27, -4.53, 9.99], [-4.53, -2.27, 10.0], [-4.53, -4.53, 9.95], [-2.27, -2.27, 12.1], [-4.53, -4.53, 12.62], [-2.27, -2.27, 15.04], [-4.53, -4.53, 15.57], [-4.53, -2.27, 17.67], [-11.33, -4.53, 17.67], [-2.27, -2.27, 17.67], [-0.0, -0.0, 19.77], [-2.27, -2.27, 20.3], [-4.53, -4.53, 22.72], [-2.27, -2.27, 23.25], [-11.33, -4.53, 25.4], [-4.51, -2.29, 25.22], [-4.57, -4.53, 25.14], [-2.3, -2.2, 27.25], [-0.0, -0.0, 28.24], [-9.06, -9.06, 7.48], [-6.8, -6.8, 7.88], [-6.8, -9.06, 9.99], [-9.06, -6.8, 10.0], [-4.53, -0.0, 9.95], [-6.8, -6.8, 12.1], [-9.06, -9.06, 12.62], [-6.8, -6.8, 15.04], [-9.06, -9.06, 15.57], [-9.06, -6.8, 17.67], [-6.8, -9.06, 17.67], [-6.8, -6.8, 17.67], [-4.53, -4.53, 19.77], [-6.8, -6.8, 20.3], [-9.06, -9.06, 22.72], [-6.8, -6.8, 23.25], [-2.22, -0.0, 25.28], [-9.08, -6.78, 25.22], [-4.53, -0.0, 25.31], [-6.75, -6.98, 27.69], [-4.49, -3.77, 28.41], [-4.53, -9.06, 7.48], [-11.33, -6.8, 7.88], [-11.33, -9.06, 9.99], [-4.53, -6.8, 10.0], [-0.0, -0.0, 9.95], [-11.33, -6.8, 12.1], [-13.59, -9.06, 12.62], [-11.33, -6.8, 15.04], [-13.59, -9.06, 15.57], [-4.53, -6.8, 17.67], [-11.33, -9.06, 17.67], [-11.33, -6.8, 17.67], [-9.06, -4.53, 19.77], [-11.33, -6.8, 20.3], [-13.59, -9.06, 22.72], [-11.33, -6.8, 23.25], [-11.37, -9.06, 25.28], [-4.53, -6.78, 25.44], [-9.06, -0.0, 25.13], [-11.29, -6.86, 27.25], [-9.11, -5.29, 28.41], [-3.94, -4.73, 48.52], [-9.66, -4.33, 48.52], [-9.07, -6.04, 47.49], [-9.07, -3.02, 47.72], [-5.49, -5.06, 46.76], [-8.11, -4.0, 46.76], [-5.92, -2.58, 46.05], [-7.68, -6.48, 46.05], [-6.8, -4.53, 45.22], [-2.27, -4.53, 45.19], [-7.64, -2.59, 44.33], [-5.97, -6.47, 44.33], [-8.23, -4.96, 43.71], [-5.37, -4.1, 43.71], [-9.07, -3.02, 42.83], [-9.07, -6.04, 42.83], [-9.91, -4.96, 41.96], [-3.69, -4.1, 41.96], [-5.96, -5.61, 41.33], [-7.65, -3.46, 41.33], [-2.27, -4.53, 40.46], [-6.8, -4.53, 40.46], [-7.64, -5.61, 39.59], [-5.96, -3.46, 39.58], [-3.7, -4.97, 38.96], [-9.91, -4.1, 38.96], [-4.54, -3.02, 38.08], [-9.07, -3.02, 38.08], [-5.38, -4.96, 37.21], [-8.22, -4.1, 37.21], [-5.96, -2.59, 36.58], [-7.65, -6.48, 36.58], [-6.8, -4.53, 35.71], [-2.27, -4.53, 35.71], [-7.64, -2.57, 34.81], [-5.97, -6.48, 34.81], [-8.17, -4.97, 34.17], [-5.44, -4.09, 34.16], [-9.05, -2.99, 33.36], [-9.02, -6.06, 33.34], [-9.88, -4.93, 32.53], [-3.73, -4.13, 32.53], [-5.92, -5.67, 31.77], [-7.68, -3.39, 31.77], [-6.78, -1.52, 30.92], [-6.8, -4.53, 30.98], [-7.76, -5.59, 30.23], [-5.85, -3.46, 30.24], [-8.47, -7.75, 48.52], [-5.13, -7.35, 48.52], [-0.01, -0.0, 47.49], [-4.54, -6.04, 47.72], [-10.02, -8.08, 46.76], [-3.58, -7.02, 46.76], [-10.45, -5.6, 46.05], [-7.68, -0.44, 46.05], [-11.33, -7.55, 45.22], [-6.8, -7.55, 45.19], [-3.11, -5.61, 44.33], [-5.97, -0.43, 44.33], [-12.76, -7.98, 43.71], [-9.9, -7.12, 43.71], [-4.54, -6.04, 42.83], [-0.01, -0.0, 42.83], [-5.38, -7.98, 41.96], [-8.22, -7.12, 41.96], [-10.49, -8.63, 41.33], [-12.18, -6.48, 41.33], [-6.8, -7.55, 40.46], [-11.33, -7.55, 40.46], [-12.17, -8.63, 39.59], [-10.49, -6.48, 39.58], [-8.23, -7.99, 38.96], [-5.38, -7.12, 38.96], [-9.07, -6.04, 38.08], [-4.54, -6.04, 38.08], [-9.91, -7.98, 37.21], [-3.69, -7.12, 37.21], [-10.49, -5.61, 36.58], [-7.65, -0.44, 36.58], [-11.33, -7.55, 35.71], [-6.8, -7.55, 35.71], [-3.11, -5.61, 34.82], [-5.98, -0.44, 34.79], [-12.77, -7.98, 34.15], [-9.91, -7.13, 34.15], [-4.55, -6.07, 33.36], [-0.01, -0.0, 33.26], [-5.41, -8.01, 32.39], [-8.2, -7.15, 32.43], [-10.38, -8.59, 31.65], [-12.24, -6.5, 31.79], [-2.27, -4.53, 31.21], [-11.33, -7.5, 30.83], [-12.13, -8.68, 30.04], [-10.55, -6.2, 30.16], [-8.47, -1.71, 48.52], [-5.13, -1.31, 48.52], [-4.54, -3.02, 47.49], [-4.54, -0.0, 47.72], [-10.02, -2.04, 46.76], [-3.58, -0.98, 46.76], [-5.92, -8.62, 46.05], [-3.15, -3.46, 46.05], [-2.27, -1.51, 45.22], [-6.8, -1.51, 45.19], [-7.64, -8.63, 44.33], [-10.5, -3.45, 44.33], [-3.7, -1.94, 43.71], [-0.84, -1.08, 43.71], [-9.07, -9.06, 42.83], [-4.54, -3.02, 42.83], [-5.38, -1.94, 41.96], [-8.22, -1.08, 41.96], [-1.43, -2.59, 41.33], [-3.12, -0.44, 41.33], [-6.8, -1.51, 40.46], [-2.27, -1.51, 40.46], [-3.11, -2.59, 39.59], [-1.43, -0.44, 39.58], [-8.23, -1.95, 38.96], [-5.38, -1.08, 38.96], [-4.54, -9.06, 38.08], [-4.54, -0.0, 38.08], [-9.91, -1.94, 37.21], [-3.69, -1.08, 37.21], [-5.96, -8.63, 36.58], [-3.12, -3.46, 36.58], [-2.27, -1.51, 35.71], [-6.8, -1.51, 35.71], [-7.63, -8.62, 34.79], [-10.5, -3.45, 34.81], [-3.7, -1.93, 34.16], [-0.84, -1.08, 34.14], [-4.53, -0.0, 33.31], [-4.58, -3.0, 33.34], [-5.4, -1.92, 32.43], [-8.19, -1.05, 32.39], [-1.37, -2.56, 31.79], [-3.22, -0.47, 31.65], [-6.82, -7.55, 30.92], [-2.28, -1.56, 30.83], [-3.05, -2.87, 30.16], [-1.48, -0.38, 30.04]], "relaxed_positions_A": [[-9.06, -4.53, 7.48], [-6.8, -2.27, 7.88], [-6.8, -4.53, 9.99], [-9.06, -2.27, 10.0], [-9.06, -4.53, 9.95], [-6.8, -2.27, 12.1], [-9.06, -4.53, 12.62], [-6.8, -2.27, 15.04], [-9.06, -4.53, 15.57], [-9.06, -2.27, 17.67], [-6.8, -4.53, 17.67], [-6.8, -2.27, 17.67], [-4.53, 0.0, 19.77], [-6.8, -2.27, 20.3], [-9.06, -4.53, 22.72], [-6.8, -2.27, 23.25], [-6.8, -4.53, 25.44], [-9.09, -2.28, 25.42], [-9.02, -4.54, 25.23], [-6.85, -2.03, 27.77], [-4.53, 0.0, 27.67], [-4.53, -4.53, 7.48], [-2.27, -2.27, 7.88], [-2.27, -4.53, 9.99], [-4.53, -2.27, 10.0], [-4.53, -4.53, 9.95], [-2.27, -2.27, 12.1], [-4.53, -4.53, 12.62], [-2.27, -2.27, 15.04], [-4.53, -4.53, 15.57], [-4.53, -2.27, 17.67], [-11.33, -4.53, 17.67], [-2.27, -2.27, 17.67], [0.0, 0.0, 19.77], [-2.27, -2.27, 20.3], [-4.53, -4.53, 22.72], [-2.27, -2.27, 23.25], [-11.33, -4.53, 25.42], [-4.48, -2.28, 25.2], [-4.57, -4.52, 25.23], [-2.29, -2.2, 27.28], [-0.0, -0.0, 28.22], [-9.06, -9.06, 7.48], [-6.8, -6.8, 7.88], [-6.8, -9.06, 9.99], [-9.06, -6.8, 10.0], [-4.53, -0.0, 9.95], [-6.8, -6.8, 12.1], [-9.06, -9.06, 12.62], [-6.8, -6.8, 15.04], [-9.06, -9.06, 15.57], [-9.06, -6.8, 17.67], [-6.8, -9.06, 17.67], [-6.8, -6.8, 17.67], [-4.53, -4.53, 19.77], [-6.8, -6.8, 20.3], [-9.06, -9.06, 22.72], [-6.8, -6.8, 23.25], [-2.22, -0.01, 25.29], [-9.11, -6.78, 25.2], [-4.53, -0.0, 25.35], [-6.74, -7.03, 27.77], [-4.5, -3.78, 28.37], [-4.53, -9.06, 7.48], [-11.33, -6.8, 7.88], [-11.33, -9.06, 9.99], [-4.53, -6.8, 10.0], [-0.0, -0.0, 9.95], [-11.33, -6.8, 12.1], [-13.59, -9.06, 12.62], [-11.33, -6.8, 15.04], [-13.59, -9.06, 15.57], [-4.53, -6.8, 17.67], [-11.33, -9.06, 17.67], [-11.33, -6.8, 17.67], [-9.06, -4.53, 19.77], [-11.33, -6.8, 20.3], [-13.59, -9.06, 22.72], [-11.33, -6.8, 23.25], [-11.37, -9.06, 25.29], [-4.5, -6.78, 25.42], [-9.06, -0.0, 25.17], [-11.3, -6.87, 27.28], [-9.1, -5.28, 28.37], [-3.94, -4.73, 48.46], [-9.66, -4.33, 48.46], [-9.07, -6.04, 47.44], [-9.07, -3.02, 47.66], [-5.49, -5.06, 46.7], [-8.11, -4.0, 46.7], [-5.92, -2.58, 45.99], [-7.68, -6.48, 45.99], [-6.8, -4.53, 45.16], [-2.27, -4.53, 45.13], [-7.64, -2.59, 44.27], [-5.97, -6.47, 44.27], [-8.23, -4.96, 43.65], [-5.37, -4.1, 43.65], [-9.06, -3.02, 42.77], [-9.07, -6.04, 42.77], [-9.91, -4.96, 41.9], [-3.69, -4.1, 41.9], [-5.96, -5.61, 41.27], [-7.64, -3.45, 41.27], [-2.27, -4.53, 40.4], [-6.8, -4.53, 40.4], [-7.64, -5.61, 39.53], [-5.96, -3.46, 39.52], [-3.69, -4.96, 38.9], [-9.91, -4.1, 38.9], [-4.53, -3.02, 38.02], [-9.07, -3.02, 38.02], [-5.38, -4.96, 37.15], [-8.22, -4.1, 37.15], [-5.96, -2.59, 36.52], [-7.64, -6.48, 36.52], [-6.8, -4.53, 35.65], [-2.27, -4.53, 35.65], [-7.65, -2.59, 34.8], [-5.95, -6.47, 34.79], [-8.17, -4.99, 34.15], [-5.43, -4.07, 34.15], [-9.04, -2.98, 33.29], [-9.02, -6.06, 33.29], [-9.89, -4.91, 32.52], [-3.71, -4.15, 32.52], [-5.93, -5.67, 31.75], [-7.67, -3.39, 31.75], [-6.78, -1.52, 30.85], [-6.8, -4.53, 30.94], [-7.78, -5.58, 30.21], [-5.82, -3.49, 30.21], [-8.47, -7.75, 48.46], [-5.13, -7.35, 48.46], [-0.01, -0.0, 47.44], [-4.54, -6.04, 47.66], [-10.02, -8.08, 46.7], [-3.58, -7.02, 46.7], [-10.45, -5.6, 45.99], [-7.68, -0.44, 45.99], [-11.33, -7.55, 45.16], [-6.8, -7.55, 45.13], [-3.11, -5.61, 44.27], [-5.97, -0.43, 44.27], [-12.76, -7.98, 43.65], [-9.9, -7.12, 43.65], [-4.53, -6.04, 42.77], [-0.01, 0.0, 42.77], [-5.38, -7.98, 41.9], [-8.22, -7.12, 41.9], [-10.49, -8.63, 41.27], [-12.18, -6.48, 41.27], [-6.8, -7.55, 40.4], [-11.33, -7.55, 40.4], [-12.17, -8.63, 39.53], [-10.49, -6.48, 39.52], [-8.22, -7.99, 38.9], [-5.38, -7.12, 38.9], [-9.06, -6.04, 38.02], [-4.54, -6.04, 38.02], [-9.91, -7.98, 37.15], [-3.69, -7.12, 37.15], [-10.49, -5.61, 36.52], [-7.64, -0.43, 36.52], [-11.33, -7.55, 35.65], [-6.8, -7.55, 35.65], [-3.12, -5.62, 34.79], [-5.96, -0.43, 34.76], [-12.76, -7.99, 34.13], [-9.91, -7.12, 34.13], [-4.56, -6.08, 33.29], [-0.0, -0.0, 33.23], [-5.41, -7.99, 32.38], [-8.21, -7.15, 32.4], [-10.38, -8.6, 31.61], [-12.24, -6.51, 31.76], [-2.27, -4.53, 31.16], [-11.33, -7.5, 30.78], [-12.15, -8.69, 30.03], [-10.53, -6.19, 30.16], [-8.47, -1.71, 48.46], [-5.13, -1.31, 48.46], [-4.54, -3.02, 47.44], [-4.54, 0.0, 47.66], [-10.02, -2.04, 46.7], [-3.58, -0.98, 46.7], [-5.92, -8.62, 45.99], [-3.15, -3.46, 45.99], [-2.27, -1.51, 45.16], [-6.8, -1.51, 45.13], [-7.64, -8.63, 44.27], [-10.5, -3.45, 44.27], [-3.7, -1.94, 43.65], [-0.84, -1.08, 43.65], [-9.06, -9.06, 42.77], [-4.54, -3.02, 42.77], [-5.38, -1.94, 41.9], [-8.22, -1.08, 41.9], [-1.42, -2.59, 41.27], [-3.11, -0.43, 41.27], [-6.8, -1.51, 40.4], [-2.27, -1.51, 40.4], [-3.11, -2.58, 39.53], [-1.43, -0.44, 39.52], [-8.22, -1.94, 38.9], [-5.38, -1.07, 38.9], [-4.53, -9.06, 38.02], [-4.54, 0.0, 38.02], [-9.91, -1.94, 37.15], [-3.69, -1.08, 37.15], [-5.96, -8.63, 36.52], [-3.11, -3.45, 36.52], [-2.27, -1.51, 35.65], [-6.8, -1.51, 35.65], [-7.64, -8.63, 34.76], [-10.48, -3.44, 34.79], [-3.69, -1.94, 34.13], [-0.84, -1.07, 34.13], [-4.53, 0.0, 33.23], [-4.58, -3.0, 33.29], [-5.39, -1.91, 32.4], [-8.19, -1.07, 32.38], [-1.36, -2.55, 31.76], [-3.22, -0.46, 31.61], [-6.82, -7.54, 30.85], [-2.27, -1.56, 30.78], [-3.07, -2.87, 30.16], [-1.45, -0.37, 30.03]], "largest_force_eV_per_A": 0.063}, "run_times": ["structure search with the learned potential PET-MAD and D3 (228 atoms): 919 s on 16 vCPUs (AMD EPYC).", "r²SCAN+rVV10 potentials and edges of a bulk crystal in our DFT code, 2 runs (7 to 12 atoms): 5 s each on 16 vCPUs (AMD EPYC).", "HSE06 band edges of a bulk crystal in our DFT code, 2 runs (7 to 12 atoms): 9 s each on 16 vCPUs (AMD EPYC).", "r²SCAN+rVV10 relaxation of a slab in our DFT code, 3 runs (84 to 228 atoms): 44 to 655 s each on 16 vCPUs (AMD EPYC, Intel Xeon).", "r²SCAN+rVV10 single point of a slab in our DFT code (228 atoms): 386 s on 60 vCPUs (AMD EPYC).", "r²SCAN+rVV10 single point of a slab in our DFT code, 2 runs (84 to 144 atoms): 89 to 95 s each on 16 vCPUs (AMD EPYC)."]}